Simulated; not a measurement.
{"material": "P3₁21 GaPO₄(10-12) on I4/mmm Ca₄Bi₂O(001)", "family": "junctions of semiconductors and insulators", "design": {"substrate": "Ca4Bi2O", "film": "GaPO4", "fit": 1}, "method": "One abrupt interface between two stoichiometric slabs in vacuum, at 0 K, with the film strained to the substrate. Indices are on the axes of each space group's standard setting. Each crystal was relaxed beforehand in r²SCAN+rVV10 in VASP. The learned potential PET-MAD ranked its faces and endings, and with D3 chose the arrangement, and but for magnetic metals and some other magnets set the film's thinning and inner displacements and each slab's far face, which DFT holds as they are. r²SCAN+rVV10 in our DFT code (PAW, 480 eV, dipole correction) relaxed up to 6 Å on each side of the interface, and the same atoms of each slab alone, for up to three pairs of endings. The values are those of the pair with the highest work of separation less the cost of its two cuts, which is the potential's less what the bare slabs gain in DFT. Band edges are those of the unstrained bulk crystals in HSE06, plus any spin–orbit shift from r²SCAN in VASP, lined up by the atoms' potentials in each slab's middle, and followed to the interface along any field there.", "check_against_measurements": {"summary": "The valence offsets were compared with published measurements on 103 pairs, whatever face was measured, and the conduction offsets on 40, many of them derived from measured gaps. They were 0.91 and 0.93 eV off (root mean square). Half of the valence offsets were within 0.38 eV, but 19 missed by over 1 eV, and the worst by 3.9 eV. Sorted afterwards, those with a face that is said to be made neutral by a partly filled plane, or with a warning of a field, did no better than predicting no change, and those with a gap of over 6 eV were about 1.2 eV off. The work and the dipole are unchecked. About a fifth of the library was added after this comparison: most of its magnets, ordered alloys and semimetals, every crystal of over 24 atoms, and those with Pr, Nd or a noble gas.", "properties": {"valence offset": {"bar": "missed, with a mean error in a change of 0.92 eV, against a bar of 0.35 and 1.76 for predicting no change", "least_change_taken_as_resolved": "0.95 eV"}, "conduction offset": {"bar": "missed, with a mean error in a change of 0.70 eV, against a bar of 0.35 and 1.42 for predicting no change", "least_change_taken_as_resolved": "0.95 eV"}}}, "warnings": ["Nothing tests whether the two crystals would react, or whether this interface could be grown. Other faces, endings or oxygen contents can give very different values."], "caution": "Some of these results are doubtful; see the notes after them.", "substrate": {"formula": "Ca4Bi2O", "space_group": "I4/mmm", "lattice_lengths_A": [4.722, 4.722, 16.466], "face": "(001)", "cells_in_the_ending": 1, "outer_planes_before_relaxing": "Ca, Bi at 0.4 Å, Ca₂O at 2.7 Å", "hse06_gap_eV": 0.92, "r2scan_rvv10_gap_without_spin_orbit_coupling_eV": 1.15, "spin_orbit_coupling_included": true, "bare_ionisation_energy_eV": 3.53, "bare_electron_affinity_eV": 2.6}, "film": {"formula": "GaPO4", "space_group": "P3_121", "lattice_lengths_A": [4.842, 4.842, 11.032], "face": "(10-12)", "cells_in_the_ending": 1, "outer_planes_before_relaxing": "O, GaPO₃ at 1.3 Å, O₂ at 1.5 Å, GaP at 2.0 Å", "note": "The lattice lengths are the unstrained crystal's, and the bare levels the strained film's.", "hse06_gap_eV": 6.71, "r2scan_rvv10_gap_without_spin_orbit_coupling_eV": 5.38, "spin_orbit_coupling_included": true, "bare_ionisation_energy_eV": 10.75, "bare_electron_affinity_eV": 4.04}, "fit": "1 cell of GaPO₄(10-12) on 3 of Ca₄Bi₂O(001), with [1-210] along [010], in 66.9 Å² and 171 atoms; the film is strained by +2.2% and −2.5% in the plane and +0.2% along its normal", "values": {"valence_offset_eV": -4.54, "conduction_offset_eV": 1.25, "work_of_separation_J_per_m2": 1.49, "shortest_distance_across_A": 2.09, "interface_dipole_eV": 2.68, "alignment": "straddling (type I), with the lower conduction edge in Ca₄Bi₂O and the higher valence edge in Ca₄Bi₂O"}, "standard_errors": {}, "definitions": {"valence_offset_eV": "The film's valence edge less the substrate's.", "conduction_offset_eV": "The film's conduction edge less the substrate's.", "work_of_separation_J_per_m2": "The energy to part the interface into two relaxed slabs, with the film still strained.", "shortest_distance_across_A": "The shortest distance between an atom of the substrate and one of the film.", "interface_dipole_eV": "How far joining raises the film's levels against the substrate's, from where a common vacuum level puts them."}, "search": ["the learned potential PET-MAD, with D3's dispersion, relaxed 32 placings, and has a work of separation of 1.56 J/m² for this one", "Ca₄Bi₂O ends, before relaxing and in one cell of its face, in Ca, Bi at 0.4 Å, Ca₂O at 2.7 Å", "GaPO₄ ends, before relaxing and in one cell of its face, in O, GaPO₃ at 1.3 Å, O₂ at 1.5 Å, GaP at 2.0 Å", "GaPO₄ is chiral, and the search may have laid it in either hand"], "other_endings": [], "bonding": "shortest distance across 2.09 Å (O–Ca, the film's atom first); contacts within 1.17 times their covalent radii and 0.7 Å of both atoms' shortest: O–Ca 7.5 per nm² at 2.09–2.39 Å, Ga–Bi 3.0 per nm² at 2.67–2.84 Å, P–Ca 1.5 per nm² at 2.93 Å", "structure": {"cell_A": [[4.722, 0.0, 0.0], [0.0, 14.165, 0.0], [0.0, 0.0, 57.6]], "symbols": "Ca Bi Ca Ca O Bi Ca Ca Bi Ca Ca O Bi Ca Ca Bi Ca Ca O Bi Ca Ca Bi Ca Ca O Bi Ca Ca Bi Ca Ca O Bi Ca Ca Bi Ca Ca O Bi Ca Ca Bi Ca Ca O Bi Ca Ca Bi Ca Ca O Bi Ca Ca Bi Ca Ca O Bi Ca O O P Ga O O O O Ga P O O O O Ga P O O O O P Ga O O O O Ga P O O O O Ga P O O O O P Ga O O O O Ga P O O O O Ga P O O O O P Ga O O O O Ga P O O O O Ga P O O O O P Ga O O O O Ga P O O O O Ga P O O O O P Ga O O O O Ga P O O O O Ga P O O", "substrate_atoms": 63, "positions_from_the_learned_potential_A": [[4.72, 0.0, 7.04], [2.36, 2.36, 7.18], [2.36, 14.16, 9.56], [4.72, 2.36, 9.56], [4.72, 14.16, 9.5], [2.36, 2.36, 11.88], [0.0, 0.0, 12.25], [2.36, 2.36, 15.11], [0.0, 0.0, 15.48], [0.0, 2.36, 17.8], [2.36, 0.0, 17.8], [2.36, 2.36, 17.8], [0.0, 0.0, 20.11], [2.36, 2.36, 20.49], [0.0, 0.0, 23.34], [2.36, 2.36, 23.71], [2.38, 14.16, 26.05], [0.01, 2.39, 26.03], [0.02, 14.12, 26.1], [2.41, 2.38, 28.33], [4.6, 5.51, 29.2], [4.72, 4.72, 7.04], [2.36, 7.08, 7.18], [2.36, 4.72, 9.56], [4.72, 7.08, 9.56], [4.72, 4.72, 9.5], [2.36, 7.08, 11.88], [0.0, 4.72, 12.25], [2.36, 7.08, 15.11], [0.0, 4.72, 15.48], [0.0, 7.08, 17.8], [2.36, 4.72, 17.8], [2.36, 7.08, 17.8], [0.0, 4.72, 20.11], [2.36, 7.08, 20.49], [0.0, 4.72, 23.34], [2.36, 7.08, 23.71], [2.35, 4.73, 25.98], [4.7, 7.07, 25.86], [4.71, 4.68, 25.7], [2.3, 7.15, 27.95], [0.08, 9.26, 28.8], [4.72, 9.44, 7.04], [2.36, 11.8, 7.18], [2.36, 9.44, 9.56], [4.72, 11.8, 9.56], [4.72, 9.44, 9.5], [2.36, 11.8, 11.88], [0.0, 9.44, 12.25], [2.36, 11.8, 15.11], [0.0, 9.44, 15.48], [0.0, 11.8, 17.8], [2.36, 9.44, 17.8], [2.36, 11.8, 17.8], [0.0, 9.44, 20.11], [2.36, 11.8, 20.49], [0.0, 9.44, 23.34], [2.36, 11.8, 23.71], [2.37, 9.46, 25.95], [0.0, 11.79, 26.07], [0.01, 9.5, 25.86], [2.38, 11.79, 28.67], [0.01, 0.05, 28.78], [2.71, 13.55, 50.56], [2.24, 2.31, 49.46], [2.07, 13.08, 49.34], [3.59, 5.5, 48.36], [2.26, 11.48, 49.22], [4.14, 4.13, 49.38], [0.55, 13.31, 49.16], [2.16, 6.51, 48.9], [1.61, 10.56, 47.89], [3.32, 2.94, 48.72], [2.67, 13.62, 47.98], [4.7, 6.82, 47.7], [4.33, 2.04, 47.98], [1.6, 8.76, 47.96], [4.33, 0.2, 48.05], [1.45, 7.25, 47.76], [2.7, 3.97, 47.5], [4.7, 11.02, 47.23], [2.12, 6.83, 46.43], [0.11, 14.03, 46.29], [4.12, 10.5, 45.92], [1.8, 3.45, 45.96], [4.24, 8.98, 45.87], [1.88, 1.65, 45.85], [2.59, 10.9, 45.98], [0.12, 4.15, 45.72], [3.25, 7.59, 45.21], [0.95, 0.58, 45.25], [0.04, 11.16, 44.71], [2.64, 4.34, 44.57], [1.84, 13.67, 44.58], [4.32, 6.29, 44.57], [1.77, 11.85, 44.54], [4.11, 4.76, 44.51], [0.07, 1.3, 44.21], [2.31, 8.46, 43.93], [4.67, 4.25, 43.18], [2.43, 11.41, 42.9], [1.75, 7.96, 42.6], [4.13, 0.87, 42.57], [1.95, 6.43, 42.54], [4.2, 13.22, 42.55], [0.28, 8.38, 42.54], [2.43, 1.5, 42.37], [0.95, 5.06, 41.88], [3.31, 12.15, 41.89], [2.43, 8.63, 41.4], [0.28, 1.75, 41.22], [4.2, 11.08, 41.23], [1.96, 3.69, 41.22], [4.13, 9.25, 41.19], [1.75, 2.17, 41.17], [2.43, 12.88, 40.86], [4.67, 5.87, 40.59], [2.31, 1.66, 39.84], [0.07, 8.82, 39.56], [4.12, 5.36, 39.25], [1.77, 12.45, 39.23], [4.31, 3.84, 39.19], [1.84, 10.62, 39.2], [2.64, 5.78, 39.2], [0.07, 13.07, 39.02], [3.31, 2.47, 38.54], [0.95, 9.55, 38.54], [0.07, 6.04, 38.05], [2.64, 13.32, 37.88], [1.84, 8.48, 37.88], [4.32, 1.1, 37.87], [1.77, 6.66, 37.85], [4.11, 13.74, 37.82], [0.07, 10.28, 37.52], [2.31, 3.28, 37.24], [4.67, 13.23, 36.49], [2.43, 6.22, 36.21], [1.75, 2.77, 35.91], [4.13, 9.85, 35.88], [1.95, 1.25, 35.85], [4.2, 8.03, 35.85], [0.26, 3.12, 35.89], [2.46, 10.41, 35.48], [0.96, 14.01, 35.17], [3.29, 6.98, 35.22], [2.41, 3.5, 34.74], [0.28, 10.77, 34.5], [4.2, 5.94, 34.52], [2.0, 12.67, 34.5], [4.11, 4.11, 34.63], [1.76, 11.16, 34.34], [2.34, 7.7, 34.26], [0.11, 0.36, 33.58], [2.26, 10.76, 32.94], [0.04, 3.55, 33.07], [4.34, 14.1, 32.2], [1.48, 7.17, 32.78], [4.47, 12.58, 31.96], [1.69, 5.41, 32.46], [2.87, 0.31, 31.98], [4.61, 8.06, 32.79], [3.13, 11.37, 31.42], [1.04, 4.06, 32.04], [0.39, 0.66, 31.03], [2.43, 8.12, 31.5], [2.2, 3.05, 31.96], [4.18, 9.83, 31.02], [2.09, 1.59, 30.89], [3.93, 8.35, 31.45], [0.34, 4.16, 30.71], [4.6, 7.51, 30.36]], "relaxed_positions_A": [[4.72, 0.0, 7.04], [2.36, 2.36, 7.18], [2.36, 14.16, 9.56], [4.72, 2.36, 9.56], [4.72, 14.16, 9.5], [2.36, 2.36, 11.88], [0.0, 0.0, 12.25], [2.36, 2.36, 15.11], [0.0, 0.0, 15.48], [0.0, 2.36, 17.8], [2.36, 0.0, 17.8], [2.36, 2.36, 17.8], [0.0, 0.0, 20.11], [2.36, 2.36, 20.49], [0.0, 0.0, 23.34], [2.36, 2.36, 23.71], [2.38, 14.17, 26.05], [0.01, 2.41, 26.06], [0.02, 14.11, 26.14], [2.42, 2.34, 28.34], [4.6, 5.54, 29.2], [4.72, 4.72, 7.04], [2.36, 7.08, 7.18], [2.36, 4.72, 9.56], [4.72, 7.08, 9.56], [4.72, 4.72, 9.5], [2.36, 7.08, 11.88], [0.0, 4.72, 12.25], [2.36, 7.08, 15.11], [0.0, 4.72, 15.48], [0.0, 7.08, 17.8], [2.36, 4.72, 17.8], [2.36, 7.08, 17.8], [0.0, 4.72, 20.11], [2.36, 7.08, 20.49], [0.0, 4.72, 23.34], [2.36, 7.08, 23.71], [2.35, 4.76, 25.99], [4.7, 7.07, 25.87], [4.71, 4.69, 25.71], [2.3, 7.16, 28.01], [0.07, 9.25, 28.81], [4.72, 9.44, 7.04], [2.36, 11.8, 7.18], [2.36, 9.44, 9.56], [4.72, 11.8, 9.56], [4.72, 9.44, 9.5], [2.36, 11.8, 11.88], [0.0, 9.44, 12.25], [2.36, 11.8, 15.11], [0.0, 9.44, 15.48], [0.0, 11.8, 17.8], [2.36, 9.44, 17.8], [2.36, 11.8, 17.8], [0.0, 9.44, 20.11], [2.36, 11.8, 20.49], [0.0, 9.44, 23.34], [2.36, 11.8, 23.71], [2.37, 9.42, 25.95], [0.0, 11.78, 26.08], [0.01, 9.51, 25.85], [2.38, 11.8, 28.68], [0.03, 0.04, 28.75], [2.7, 13.54, 50.55], [2.23, 2.3, 49.45], [2.06, 13.07, 49.33], [3.58, 5.49, 48.35], [2.25, 11.47, 49.2], [4.13, 4.12, 49.37], [0.54, 13.3, 49.15], [2.15, 6.5, 48.89], [1.6, 10.55, 47.88], [3.31, 2.93, 48.71], [2.66, 13.61, 47.97], [4.69, 6.81, 47.69], [4.32, 2.03, 47.97], [1.59, 8.75, 47.94], [4.32, 0.19, 48.04], [1.44, 7.24, 47.75], [2.68, 3.96, 47.49], [4.69, 11.01, 47.21], [2.11, 6.82, 46.42], [0.1, 14.02, 46.27], [4.11, 10.49, 45.91], [1.79, 3.44, 45.95], [4.23, 8.97, 45.86], [1.87, 1.64, 45.84], [2.58, 10.89, 45.97], [0.11, 4.14, 45.71], [3.24, 7.58, 45.2], [0.94, 0.57, 45.24], [0.03, 11.15, 44.69], [2.63, 4.33, 44.56], [1.83, 13.66, 44.56], [4.31, 6.28, 44.56], [1.76, 11.84, 44.53], [4.1, 4.75, 44.5], [0.06, 1.29, 44.2], [2.3, 8.45, 43.92], [4.66, 4.24, 43.17], [2.42, 11.4, 42.89], [1.74, 7.95, 42.59], [4.12, 0.86, 42.56], [1.94, 6.42, 42.53], [4.19, 13.21, 42.54], [0.27, 8.37, 42.53], [2.42, 1.48, 42.36], [0.94, 5.05, 41.87], [3.3, 12.14, 41.88], [2.42, 8.62, 41.39], [0.27, 1.74, 41.21], [4.19, 11.07, 41.22], [1.94, 3.68, 41.21], [4.12, 9.24, 41.18], [1.74, 2.16, 41.16], [2.42, 12.86, 40.85], [4.66, 5.86, 40.57], [2.3, 1.65, 39.83], [0.06, 8.81, 39.55], [4.1, 5.35, 39.24], [1.76, 12.44, 39.22], [4.3, 3.83, 39.18], [1.83, 10.61, 39.19], [2.63, 5.77, 39.19], [0.06, 13.06, 39.01], [3.3, 2.46, 38.53], [0.94, 9.54, 38.53], [0.06, 6.03, 38.04], [2.63, 13.31, 37.86], [1.83, 8.47, 37.87], [4.31, 1.09, 37.86], [1.76, 6.65, 37.83], [4.1, 13.73, 37.81], [0.06, 10.27, 37.51], [2.3, 3.26, 37.23], [4.66, 13.22, 36.48], [2.42, 6.21, 36.2], [1.74, 2.76, 35.9], [4.12, 9.84, 35.87], [1.94, 1.23, 35.84], [4.19, 8.02, 35.84], [0.25, 3.13, 35.88], [2.45, 10.41, 35.5], [0.94, 14.0, 35.14], [3.28, 6.98, 35.2], [2.41, 3.48, 34.73], [0.27, 10.77, 34.51], [4.18, 5.93, 34.51], [2.0, 12.66, 34.52], [4.1, 4.1, 34.6], [1.76, 11.15, 34.35], [2.31, 7.69, 34.26], [0.09, 0.38, 33.57], [2.27, 10.76, 32.95], [0.05, 3.52, 33.06], [4.33, 14.1, 32.19], [1.45, 7.17, 32.77], [4.45, 12.57, 31.99], [1.69, 5.4, 32.52], [2.86, 0.32, 31.98], [4.59, 8.08, 32.82], [3.1, 11.38, 31.39], [1.06, 4.07, 32.05], [0.39, 0.65, 31.03], [2.42, 8.12, 31.52], [2.21, 3.06, 31.95], [4.16, 9.83, 31.01], [2.09, 1.6, 30.87], [3.92, 8.35, 31.46], [0.36, 4.2, 30.72], [4.6, 7.5, 30.4]], "largest_force_eV_per_A": 0.068}, "notes_on_the_results": {"known_limit": "The crystals have begun to react or mix, which the values include, where atoms have lost at least half of their shortest bonds to their own crystal and are bonded to the other: 1 Ca of Ca₄Bi₂O (from O to O). Our DFT code often warns that a k-mesh, which is shifted off Γ, lacks the crystal's symmetry. For 107 bulk crystals with that warning, the HSE06 gaps were within 0.1 eV of VASP's. Its effect on the slabs is untested.", "warnings": ["Alone, the slab of GaPO₄ has states deep in its gap, as a face that isn't fully reconstructed does. Its bare levels, the dipole and the work may therefore be far from a real surface's.", "Alone, the slab of GaPO₄ has rearranged, moving an atom of O by 1.9 Å. Its bare levels are that slab's, and the work is measured against it."]}, "run_times": ["structure search with the learned potential PET-MAD and D3 (171 atoms): 764 s on 16 vCPUs (AMD EPYC).", "r²SCAN+rVV10 potentials and edges of a bulk crystal in our DFT code, 2 runs (7 to 18 atoms): 9 to 11 s each on 16 vCPUs (AMD EPYC, Intel Xeon).", "HSE06 band edges of a bulk crystal in our DFT code, 2 runs (7 to 18 atoms): 7 to 16 s each on 16 vCPUs (AMD EPYC).", "r²SCAN+rVV10 relaxation of a slab in our DFT code, 3 runs (63 to 171 atoms): 93 to 3,572 s each on 16 vCPUs (AMD EPYC).", "r²SCAN+rVV10 single point of a slab in our DFT code, 3 runs (63 to 171 atoms): 60 to 326 s each on 16 vCPUs (AMD EPYC, Intel Xeon)."]}